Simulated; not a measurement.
{"series": "Adsorption of the hydrides of C, N, O and F on Ge(111), with one Cl on each top Ge atom", "what_changes": "the element", "about": "These values are gathered from the members' own records, and the series may have further members that aren't given here. A pair of members is compared in the methods that have both. The methods disagree on it if two put it in opposite orders, each by more than any stated margin, and it's otherwise too close to tell if one is within that margin. Signs are counted likewise. A percentage is null where the mean size is within the margin. Agreement between methods doesn't show that they're right.", "quantities": [{"quantity": "adsorption energy, in eV", "methods_and_checks": ["Plane-wave PAW DFT, with one adsorbate in a periodic slab's cell. A learned potential proposed the poses, r²SCAN+rVV10 relaxed the best, and the other functionals took its lowest structure, which they relaxed again on metals and left as it was elsewhere, so another form may be lower in them. Each value is for the lowest structure found in which the adsorbate stays whole, counted from the clean slab and the free adsorbate, and is negative for binding. A member that reacted in every start, or in effect in its lowest structure, is missing. Reactions weren't searched for and no barrier was calculated, so a member with no remark on a lower product may be only metastable too. Members can also differ in their cell, as each one's coverage shows, and unlike surfaces in their slab's thickness and in how fully they're ended."], "members": [{"member": "CH4", "note": "0.8 per nm²; no bond to the surface; its class is unchecked against measurements", "r²SCAN+rVV10": -0.1, "rev-vdW-DF2": -0.09, "RPBE-D3": -0.11, "HSE06-D3": -0.11, "ωB97M-V": -0.11}, {"member": "NH3", "note": "0.8 per nm²; no bond to the surface; its class is unchecked against measurements", "r²SCAN+rVV10": -0.14, "rev-vdW-DF2": -0.13, "RPBE-D3": -0.14, "HSE06-D3": -0.13, "ωB97M-V": -0.12}, {"member": "H2O", "note": "0.8 per nm²; no bond to the surface; its class is unchecked against measurements", "r²SCAN+rVV10": -0.15, "rev-vdW-DF2": -0.12, "RPBE-D3": -0.14, "HSE06-D3": -0.12, "ωB97M-V": -0.12}, {"member": "HF", "note": "0.8 per nm²; no bond to the surface; its class is unchecked against measurements", "r²SCAN+rVV10": -0.17, "rev-vdW-DF2": -0.13, "RPBE-D3": -0.14, "HSE06-D3": -0.13, "ωB97M-V": -0.13}], "agreement": {"margin": 0.05, "all methods": {"on_each_member's_sign": {"agree": 4, "disagree": 0}, "on_each_pair's_order": {"agree": 0, "disagree": 0, "too_close_to_tell": 6}}, "rev-vdW-DF2 against r²SCAN+rVV10": {"on_each_member's_sign": {"agree": 4, "disagree": 0}, "on_each_pair's_order": {"agree": 0, "disagree": 0, "too_close_to_tell": 6}, "mean_difference": 0.0225, "mean_absolute_difference_as_percent_of_the_mean_size": 16.1, "mean_absolute_difference_in_changes_between_members_as_percent_of_their_mean_size": null}, "RPBE-D3 against r²SCAN+rVV10": {"on_each_member's_sign": {"agree": 4, "disagree": 0}, "on_each_pair's_order": {"agree": 0, "disagree": 0, "too_close_to_tell": 6}, "mean_difference": 0.0075, "mean_absolute_difference_as_percent_of_the_mean_size": 8.9, "mean_absolute_difference_in_changes_between_members_as_percent_of_their_mean_size": null}, "HSE06-D3 against r²SCAN+rVV10": {"on_each_member's_sign": {"agree": 4, "disagree": 0}, "on_each_pair's_order": {"agree": 0, "disagree": 0, "too_close_to_tell": 6}, "mean_difference": 0.0175, "mean_absolute_difference_as_percent_of_the_mean_size": 16.1, "mean_absolute_difference_in_changes_between_members_as_percent_of_their_mean_size": null}, "ωB97M-V against r²SCAN+rVV10": {"on_each_member's_sign": {"agree": 4, "disagree": 0}, "on_each_pair's_order": {"agree": 0, "disagree": 0, "too_close_to_tell": 6}, "mean_difference": 0.02, "mean_absolute_difference_as_percent_of_the_mean_size": 17.9, "mean_absolute_difference_in_changes_between_members_as_percent_of_their_mean_size": null}}}]}